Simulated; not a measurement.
{"property": "migration barrier, by several methods", "host": "GaAs", "host_structure": "zinc-blende", "defect": "interstitial F", "charge": -1, "unpaired_electrons": 0, "definition": "The highest point of the lowest path that was found on which the guest can travel without end in at least one direction, counted from the defect's lowest form (a form is a relaxed local minimum), at a fixed charge and spin. As for diffusion in equilibrium, the path needn't pass through that form, though a guest that starts there has to get out of it first. The guest may take a host atom's site while that atom stays beside it (within 3.3 Å for the lowest form, unless the path has a lower one, and about 4.7 Å on the way, or 0.3 Å more in the larger cell). It leaves out the energy to form the defect, and any trapping at others. That path is r²SCAN's, for travel in all three dimensions. A rough first look in r²SCAN tried the charges +1 and −1. This one was taken as the lowest of those over part of the gap. It needn't be the stable one at a given Fermi level.", "in_every_method": "The structures are r²SCAN's, in fixed supercells on the host's r²SCAN lattice, and the other methods' values are at those. A method shares the doubts of those that it builds on. There is no zero-point, thermal or spin–orbit term, and the two functionals have no added dispersion term. The values are for supercells with no spin polarisation, and a state with opposite moments on two parts of the defect can be lower. A charged cell has a uniform background, and no correction, which would nearly cancel in a barrier.", "check_against_measurements": "The measured barriers were of guests and vacancies, mostly in silicon, all under 2.1 eV, and none of a halogen. RPA+ and CCSD(T) came no nearer than r²SCAN. The search can miss a lower form or path, which no later method would mend, and a measured barrier can include trapping or be along a harder direction.", "methods": [{"method": "r²SCAN", "program": "dft", "how": "Plane-wave PAW DFT, on the host's r²SCAN lattice, with the supercell fixed and all atoms free. Forms were relaxed from many starts and joined by climbing-image elastic bands, in r²SCAN at 420 eV, in 64 sites with 2×2×2 k-points. The search then went on from its low forms and hops in 216 sites with one mean-value k-point. In all it took 40 relaxations and 10 bands in r²SCAN. r²SCAN's barrier is from single points on the deciding structures, at 520 eV with 2×2×2 k-points. Those runs were made earlier, and aren't among the times below.", "known_error": "It missed 20 measured barriers in covalent semiconductors by 0.11 eV on average (at worst 0.75 too low).", "barrier_eV": 1.05}, {"method": "HSE06", "program": "dft", "how": "r²SCAN's value, plus the change from r²SCAN to HSE06 in self-consistent single points, in 64 sites at 520 eV with 2×2×2 k-points.", "known_error": "It missed 20 measured barriers in covalent semiconductors by 0.14 eV on average (at worst 0.76 too low).", "barrier_eV": 1.03}, {"method": "RPA+ on r²SCAN's orbitals", "program": "dft", "how": "r²SCAN's value, plus the change from r²SCAN to exact exchange with random-phase correlation and a local short-range correction, evaluated once on r²SCAN's orbitals. That is for the whole cell of 64 sites at 500 eV, without the cores' correlation, at the one k-point (½, ½, 0).", "known_error": "It missed 19 measured barriers in covalent semiconductors by 0.11 eV on average (at worst 0.78 too low). Another k-point moved its change by up to 0.24 eV in a test with a small gap, and by 0.03 or less in four others.", "barrier_eV": 1.07, "each_run_with_its_scf": ["38.1 minutes on 32 vCPUs, with 25 GiB", "34.9 minutes on 32 vCPUs, with 25 GiB"]}, {"method": "RPA+ on HSE06's orbitals", "program": "dft", "how": "HSE06's value, plus the change from HSE06 to exact exchange with random-phase correlation and a local short-range correction, evaluated once on HSE06's orbitals. That is for the whole cell of 64 sites at 500 eV, without the cores' correlation, at the one k-point (½, ½, 0).", "known_error": "It missed 20 measured barriers in covalent semiconductors by 0.11 eV on average (at worst 0.77 too low). Other k-points moved its change by up to 0.05 eV in five hops in Si and Ge.", "barrier_eV": 1.07, "each_run_with_its_scf": ["44.4 minutes on 32 vCPUs, with 32 GiB", "45.2 minutes on 32 vCPUs, with 32 GiB"]}, {"method": "CCSD(T) embedded in RPA+", "program": "dft", "how": "The value in RPA+ on HSE06's orbitals, plus the change when coupled cluster with singles, doubles and perturbative triples replaces it for a region around the defect, in the same cell and at the same k-point. It keeps about 8 to 11 virtual natural orbitals for each occupied one, with an MP2 correction for more. The rest of the crystal stays in RPA+.", "known_error": "It missed 20 measured barriers in covalent semiconductors by 0.11 eV on average (at worst 0.73 too low). A larger region or more virtual orbitals moved it by up to 0.03 eV in five simple closed-shell hops.", "why_null": "It wasn't run, since a region of whole shells, with all the nearest neighbours of the atoms that change, would have over about 48 occupied orbitals, the limit that was set for these machines' memory.", "barrier_eV": null}], "structures": {"about": "r²SCAN's places in the smaller cell, in Å, of the atoms near the change, at the minimum and then at the saddle, where like atoms are paired by nearness. The saddle needn't lie beside the minimum, so the arrows needn't show a single hop, and an atom's periodic image may be nearer to the guest than the place that is shown.", "unit_cell_ang": [[5.667, 0.0, 0.0], [0.0, 5.667, 0.0], [0.0, 0.0, 5.667]], "supercell_ang": [[0.0, -11.334, 0.0], [-11.334, 0.0, 0.0], [0.0, 0.0, -11.334]], "atoms": ["F 0.00 0.00 0.00 → 0.99 -0.99 -0.98", "Ga 1.31 1.34 -1.30 → 1.40 1.30 -1.39", "Ga -1.34 -1.32 -1.31 → -1.31 -1.40 -1.39", "Ga 1.33 -1.33 1.37 → 1.40 -1.40 1.32", "Ga -1.38 1.38 1.39 → -1.43 1.43 1.44", "As -0.02 0.02 -2.89 → -0.12 0.11 -2.95", "As 2.90 0.01 0.03 → 2.96 0.11 0.13", "As -0.01 -2.89 0.03 → -0.11 -2.95 0.12", "As -2.91 0.02 0.03 → -2.81 0.00 0.01", "As -0.02 2.92 0.03 → 0.00 2.81 0.01", "As -0.02 0.02 2.92 → 0.00 0.00 2.83", "As 2.81 -2.81 -2.80 → 2.76 -2.76 -2.75", "Ga 4.26 -1.40 -1.39 → 4.23 -1.36 -1.35", "Ga 1.41 -1.41 -4.25 → 1.36 -1.36 -4.22", "Ga 1.40 -4.26 -1.39 → 1.36 -4.23 -1.35"]}, "run_times": ["r²SCAN single point, in the DFT code, 2 runs (65 atoms): 31 to 45 s each on 16 vCPUs (AMD EPYC, Intel Xeon).", "HSE06 single point, in the DFT code, 2 runs (65 atoms): 181 to 211 s each on 16 vCPUs (AMD EPYC, Intel Xeon).", "RPA+ single point on r²SCAN's orbitals, in the DFT code, 2 runs (65 atoms): 2,096 to 2,286 s each on 32 vCPUs (AMD EPYC).", "RPA+ single point on HSE06's orbitals, in the DFT code, 2 runs (65 atoms): 2,665 to 2,712 s each on 32 vCPUs (AMD EPYC)."]}